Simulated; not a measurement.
{"formula": "VNi2B4", "space_group": "Immm", "property": "Bader charges", "method": {"name": "r²SCAN, with Bader's analysis of the density", "program": "our DFT code", "known_error": "In our tests on over 100 crystals, our DFT code's and VASP's mean charges of an element differed by 0.01 e in the median, and by about 0.3 e at most, in perchlorates, where our DFT code's match a calculation with all the electrons."}, "notes": ["Sites are numbered by element in the order of the structure's list, and are given only where an element's atoms differ by 0.05 e or more.", "A Bader charge is not an oxidation state: in a salt it's usually smaller, and in an alloy it also counts how the atoms share the space.", "Our own script averages the atoms' charges, and gives any maximum of the density on a bond between two like atoms of a non-metal or metalloid to those atoms.", "Electrons between the atoms, as in an electride, count as an atom's unless the density has a maximum there."], "structure": {"cell": {"a": 2.964, "b": 3.007, "c": 12.364}, "sites": [["V", "2a", 0, 0, 0], ["Ni", "4j", 0.5, 0, 0.1871], ["B", "4i", 0, 0, 0.4301], ["B", "4j", 0.5, 0, 0.3564]], "relaxed_in": "r²SCAN", "starting_structure": "a guess, made by putting other elements into another crystal's structure, and relaxing or resizing it with learned potentials"}, "values": {"mean_charges_e": {"V": 1.35, "Ni": 0.25, "B": -0.46}, "charges_of_unlike_sites_e": {"B1": -0.58, "B2": -0.34}, "mean_basin_volumes_Å3": {"V": 7.8, "Ni": 9.2, "B": 7.2}}, "ground_state": {"method": "r²SCAN", "program": "our DFT code", "energy_above_hull_meV_per_atom": 0, "magnetic_order": "none"}, "run_times": {"this_property": ["Our DFT code, r²SCAN single point with Bader charges (7 atoms, 1,600 k-points): 24 s on 4 vCPUs (AMD EPYC)."]}}